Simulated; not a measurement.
{"formula": "Cs2La6N2Te7", "space_group": "C2/m", "property": "orbital make-up of the electronic states", "method": {"name": "r²SCAN+rVV10, with Löwdin's projections of the states", "program": "our DFT code", "known_error": "In our tests on 61 crystals, our DFT code and VASP agreed within 0.05 eV on a centre and 1 point on a share nine times in ten, but another choice of orbitals often changes a share by 10 to 60% of itself, and typically moves a centre by 0.1 eV, or by 0.3 for an early metal's d and 0.7 for a metal's p."}, "notes": ["Our DFT code projects the states on free atoms' orbitals, made orthogonal by Löwdin's method, and our own script averages over energy, so counts and shares are approximate.", "A shell's centre is the mean energy of the middle 80% of its filled states, over all its element's atoms, and its marks are the means around their 10% and 90% points. Its count includes its share of the bonds, so a formally empty shell has one too.", "What a shell has below the lowest energy that is counted, as in the 2s bands of N, O and F, is left out, so its count can be short.", "Energies are from the valence-band top, and states are counted down to −12 eV, or −17 for Cs 5p and Te 5s. A shell may have gaps between its marks, so its centre is a mean and needn't be a level. Weight in a distant band can pull a mark far out, and the centre too.", "The shares of the highest filled and the lowest empty state are means over any states that are degenerate with them. Those within 0.3 eV can differ, since a flatter band nearby can outweigh that state.", "The rest of the states lies in shells that aren't named, such as most elements' outer s, or in no orbital, as between the atoms. Most metals' empty p shells aren't projected on, so their neighbours' counts and shares take in part of that weight.", "The empty d shell of Cs isn't projected on, so the other atoms' shares take in part of that weight.", "The d shell of La is wide enough to take in part of the neighbours' states, so its weight in the filled states can be too high.", "The f shell of La is empty in the free atom, so its count is mixed in from other states, and its weight in the filled states depends much on the projection.", "r²SCAN puts the empty f levels of La too low, so their share of the lowest empty states can be too high.", "These states are calculated without spin–orbit coupling, which would split Cs 5p and Te 5p.", "The remaining notes are on the crystal's structure and ground state.", "The gap in r²SCAN+rVV10 is typically 20 to 30% too narrow, by our tests.", "With spin–orbit coupling a gap in r²SCAN+rVV10 is usually too narrow, so it needn't be nearer the real one than the gap without."], "structure": {"cell": {"a": 24.828, "b": 4.473, "c": 11.769, "beta": 103.79}, "sites": [["Cs", "4i", 0.0655, 0, 0.7008], ["La", "4i", 0.1613, 0, 0.3987], ["La", "4i", 0.2154, 0, 0.1317], ["La", "4i", 0.4119, 0, 0.8622], ["N", "4i", 0.1371, 0, 0.2], ["Te", "2a", 0, 0, 0], ["Te", "4i", 0.2466, 0, 0.662], ["Te", "4i", 0.3384, 0, 0.0595], ["Te", "4i", 0.4299, 0, 0.5935]], "relaxed_in": "r²SCAN+rVV10", "starting_structure": "a guess, made by putting other elements into another crystal's structure, and relaxing or resizing it with learned potentials"}, "values": {"filled_shells": {"Cs 5p": {"electrons_per_atom": 6.0, "centre_eV": -8.36, "lower_mark_eV": -8.6, "upper_mark_eV": -8.3}, "La 5d": {"electrons_per_atom": 1.8, "centre_eV": -2.16, "lower_mark_eV": -8.7, "upper_mark_eV": -0.8}, "La 4f": {"electrons_per_atom": 0.2, "centre_eV": -0.96, "lower_mark_eV": -4.1, "upper_mark_eV": -0.3}, "N 2p": {"electrons_per_atom": 3.8, "centre_eV": -1.4, "lower_mark_eV": -2.4, "upper_mark_eV": -0.5}, "Te 5s": {"electrons_per_atom": 1.7, "centre_eV": -9.72, "lower_mark_eV": -10.1, "upper_mark_eV": -9.3}, "Te 5p": {"electrons_per_atom": 4.7, "centre_eV": -1.26, "lower_mark_eV": -2.3, "upper_mark_eV": -0.5}}, "shares_within_0.3_eV_of_the_valence_band_top_percent": {"Te 5p": 70, "N 2p": 15, "La 4f": 8, "La 5d": 5, "the rest": 3}, "shares_within_0.3_eV_of_the_conduction_band_bottom_percent": {"La 5d": 79, "Te 5p": 9, "La 4f": 5, "the rest": 7}, "shares_of_the_highest_filled_state_percent": {"Te 5p": 80, "La 4f": 10, "N 2p": 9, "the rest": 2}, "shares_of_the_lowest_empty_state_percent": {"La 5d": 81, "Te 5p": 8, "La 4f": 2, "the rest": 8}}, "ground_state": {"method": "r²SCAN+rVV10", "program": "our DFT code", "energy_above_hull_meV_per_atom": 39, "magnetic_order": "none"}, "notes_on_the_results": {"notes": ["The highest energy at which Cs 5p holds most of the states is −8.22 eV, and the next band begins 5.40 eV above that."]}, "run_times": {"this_property": ["Our DFT code, r²SCAN+rVV10 single point with density of states (17 atoms, 108 k-points, 845-point k-mesh for the density of states): 5.9 min on 16 vCPUs (Intel Xeon)."]}}